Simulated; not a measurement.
{"series": "Adsorption of benzaldehyde on TiN(111)", "what_changes": "how the surface is ended", "about": "These values are gathered from the members' own records, and the series may have further members that aren't given here. A pair of members is compared in the methods that have both. The methods disagree on it if two put it in opposite orders, each by more than any stated margin, and it's otherwise too close to tell if one is within that margin. Signs are counted likewise. A percentage is null where the mean size is within the margin. Agreement between methods doesn't show that they're right.", "quantities": [{"quantity": "adsorption energy, in eV", "methods_and_checks": ["Plane-wave PAW DFT, with one adsorbate in a periodic slab's cell. A learned potential proposed the poses, r²SCAN+rVV10 relaxed the best, and the other functionals took its lowest structure, which they relaxed again on metals and left as it was elsewhere, so another form may be lower in them. Each value is for the lowest structure found in which the adsorbate stays whole, counted from the clean slab and the free adsorbate, and is negative for binding. A member that reacted in every start, or in effect in its lowest structure, is missing. Reactions weren't searched for and no barrier was calculated, so a member with no remark on a lower product may be only metastable too. Members can also differ in their cell, as each one's coverage shows, and unlike surfaces in their slab's thickness and in how fully they're ended."], "members": [{"member": "TiN(111), with a full layer of NH in the places of the next N", "note": "1.1 per nm²; hydrogen-bonded; its class is unchecked against measurements", "r²SCAN+rVV10": -0.73, "rev-vdW-DF2": -0.62, "vdW-DF2": -0.61}, {"member": "TiN(111), with a full layer of O in the places of the next N", "note": "1.1 per nm²; O bonded to the surface's Ti at 1.91 Å, with 3 Ti–N bonds of the slab opened; its class is unchecked against measurements", "r²SCAN+rVV10": -1.06, "rev-vdW-DF2": -0.9, "vdW-DF2": -1.54}, {"member": "TiN(111), with a full layer of O in the places of the next N, and H on one O in three", "note": "1.1 per nm²; O bonded to the surface's Ti at 1.87 Å, with 3 Ti–N bonds of the slab opened; its class is unchecked against measurements", "r²SCAN+rVV10": -1.07, "rev-vdW-DF2": -0.68, "vdW-DF2": -1.23}], "agreement": {"margin": 0.05, "all methods": {"on_each_member's_sign": {"agree": 3, "disagree": 0}, "on_each_pair's_order": {"agree": 2, "disagree": 0, "too_close_to_tell": 1}}, "rev-vdW-DF2 against r²SCAN+rVV10": {"on_each_member's_sign": {"agree": 3, "disagree": 0}, "on_each_pair's_order": {"agree": 2, "disagree": 0, "too_close_to_tell": 1}, "mean_difference": 0.22, "mean_absolute_difference_as_percent_of_the_mean_size": 23.1, "mean_absolute_difference_in_changes_between_members_as_percent_of_their_mean_size": 82.4}, "vdW-DF2 against r²SCAN+rVV10": {"on_each_member's_sign": {"agree": 3, "disagree": 0}, "on_each_pair's_order": {"agree": 2, "disagree": 0, "too_close_to_tell": 1}, "mean_difference": -0.173, "mean_absolute_difference_as_percent_of_the_mean_size": 26.6, "mean_absolute_difference_in_changes_between_members_as_percent_of_their_mean_size": 176.5}}}]}